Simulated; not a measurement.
{"film": "amorphous In–Ga oxide (In:Ga = 1:5)", "defect": "an oxygen vacancy", "series": "Oxygen vacancies in amorphous In–Ga oxide (In:Ga = 1:5), from site to site", "method": "Plane-wave PAW DFT in our DFT code, at the one k-point (¼, ¼, ¼) and at the film's own fixed lattice. r²SCAN found the structures, with the middle of a smooth cutoff at 330 eV in the searches and then at 540 eV. HSE06, DD-PBE0 and HISS are single points at those structures, at 510 eV. DD-PBE0 has 1/ε∞ = 0.298 of exact exchange, by the film's calculated ε∞, and HISS is a double range-separated hybrid. An even number of electrons was relaxed without spin, and then tested for a lower magnetic state in r²SCAN, but in the hybrids only at saddles with a narrow gap. \"HSE06, relaxed\" is no single point, but has each structure converged again in HSE06. At each charge DFT relaxed starting structures about the site, and for a full shell that stayed there a learned potential proposed more. The lowest form at the site was taken, which needn't be the lowest in the cell. Where hops were searched, it then settled, step by step, into any lower minimum that it reaches with its electrons kept, either over less than 0.2 eV or, if that minimum is no hop away, by a way no higher than its lowest hop. Values are for the settled form unless they say otherwise. A vacancy lies at that O site of the perfect film which is left over when all O are matched to those by the least movement, so it can move while trapped electrons stay on some of the same metals. An ionised one often settles at another site, and its main level then includes that move. Annealing, which wasn't done, would let an ionised one find lower sites and the glass close up further about it, and so raise its levels. A hop moves an O or H by over 1.5 Å to another site, or changes what an H is bonded to. It keeps any trapped electrons at every minimum and saddle on its way, and in r²SCAN has a barrier back of at least 0.15 eV. Its barrier is r²SCAN's highest saddle over the start, with no zero-point energy or correction for images. Where it has several, those within 0.1 eV of that one were tested too, and some lower ones, as where its prefactor is large. Its rate adds the waiting time over any of them that lengthens the wait by a quarter or more in some method. An untested one may still be the slowest. A rate is along that one way, and counts no time in any minimum but the start. A hop's end may fall further. A single hop may be undone, so these aren't the activation energies of diffusion. Climbing-image nudged elastic bands (NEBs) ran towards the likeliest neighbouring minima. A saddle was sought at each hump, and any that converged was relaxed down both sides, until saddles, or NEBs with no hump, joined the two ends, or a few rounds had run. The lowest hops found are given, with each sort of end in turn. Rates are from harmonic transition-state theory with quantum modes and no thermal expansion, times Skodje and Truhlar's tunnelling factor for a parabolic barrier. A prefactor is one saddle's rate divided by exp(−barrier/kT), so it includes the zero-point energy, which the barrier leaves out. Every method's rate has r²SCAN's prefactor, in which any other mode within 15 cm⁻¹ of zero counts as 15. The modes are the whole cell's, at the lower cutoff. Structures and charges are r²SCAN's. In, Ga and Zn count as bonded to O within 2.65, 2.35 and 2.5 Å, and to H within 2.45, 2.2 and 2.25. A bond to O is broken or made if it passes that by 0.15 Å on both sides. Coordinates are in Å from the O, the vacant site, the H or the middle of two H.", "film's_making": "The film is modelled by 8 cubic, periodic and stoichiometric cells of 180 atoms, with no surface and no hydrogen of their own. A learned potential cooled each from a melt, at 10 K/ps from 1,900 to 700 K, at no pressure. r²SCAN relaxed the cells to zero pressure, though a cube keeps a shear stress of about 1 GPa, and aged them: it put a vacancy (neutral, and +2) or a proton at each O, or a hydride beside each metal atom, relaxed, undid that and relaxed again, and kept any form that was over 0.04 eV lower with no O–O or metal–metal bond. A wider search can still find lower ones. A sputtered or ALD film isn't made so, and its structure may differ.", "known_errors": "At 34 sites r²SCAN's search was repeated with twice the effort and another seed. Of their 50 lowest barriers, 37 stayed within 0.05 eV. The rest moved by a median of 24%, and three several-fold, mostly as the defect began in another form. At the full cutoff and with opposite finite differences, 12 hops' r²SCAN prefactors moved by 0.08 of a decade (root mean square; 20%), but the harmonic approximation itself wasn't tested. Converged again in cells eight times as large, in r²SCAN at the lower cutoff, 61 barriers moved by 0.10 eV (root mean square; 12% of their mean), and most where the defect rearranges the film widely. Nine more had saddles whose filled level lay over r²SCAN's conduction edge or within 0.3 eV of it, and at least four of those ionised. Even with their electrons kept at the defect, the nine fell by 25% on average (17% in HSE06 at those structures), and two by over 75%. At the same structures, 31 r²SCAN barriers differed in VASP by 0.05 eV (root mean square; 6%). Against the RPA at the same structures, 36 barriers of defects with H were on average 12% lower in r²SCAN, and 7 to 8% in HSE06 and DD-PBE0, while HISS's scattered by 12%. For 24 of bare vacancies, the root mean square difference was 5% in HSE06 and DD-PBE0, 10% in r²SCAN and 14% in HISS. ", "lab_check": "We found no measured barrier or rate that is known to be this defect's, so these values are unchecked. Models of films' anneals and transistors' drift that were built on like calculations have missed their tests against measurements.", "cell": {"atoms": "In12 Ga60 O108", "side_Å": 12.96, "film's_density_g/cm³": 5.5}, "site": "cell 5, site 128 (InGa2), an O that was chosen at random, apart from its cell's others", "charges": [{"charge": "+2", "start": {"vacant_O_site_in_the_perfect_film": {"its_metals_(and_how_many_O_each_has)": "Ga at 1.82 Å (4 O), Ga at 1.94 Å (5 O), In at 2.08 Å (6 O)", "Bader_charge_e": -1.31, "electron's_potential_energy_over_the_mean_at_O_eV": 0.19}}, "search": "13 relaxations at neighbouring places, 39 NEBs and 47 saddles", "hops": [{"hop": "the vacancy moves", "saddles_on_the_way": 1, "film's_change": {"furthest_move": "O by 1.56 Å", "move_over_0.5_Å": "1 O and 1 In", "bonds_broken": "2 In–O", "bonds_made": "1 In–O and 1 Ga–O"}, "saddle": {"its_unstable_mode_moves_most": "O", "moving_O's_metals": "Ga at 1.80 Å (4 O), In at 2.06 Å (5 O)", "atoms_within_3.5_Å_of_the_moving_O_xyz": "O 0.00 0.00 0.00; Ga 1.66 -0.20 -0.67; In -1.74 -1.10 0.17; Ga -0.66 0.57 -2.42; O 2.47 0.30 0.91; O -2.22 0.17 -1.47; O 1.25 0.55 -2.32; In 1.09 0.03 2.59; O -0.58 -2.40 1.40; O -2.63 -0.03 1.69; O 1.19 3.16 -0.26; O 2.80 -1.57 -1.15", "imaginary_wavenumber_cm⁻¹": 164}, "end": {"metals_about_the_emptied_site": "In2Ga2"}, "end_over_the_start_eV": {"r²SCAN": -0.69, "HSE06": -0.69, "DD-PBE0": -0.69, "HISS": -0.67, "HSE06, relaxed": -0.69}, "barrier_eV": {"r²SCAN": 0.28, "HSE06": 0.28, "DD-PBE0": 0.28, "HISS": 0.29, "HSE06, relaxed": 0.29}, "barrier's_range_across_methods": {"eV": 0.01, "percent_of_their_mean": 5}, "repeats": [{"method": "Exact exchange with RPA correlation in our DFT code, on r²SCAN's orbitals, with a screening cutoff of 200 eV and at the same k-point and structures. The program warns of so coarse a mesh, but in one InGaZnO₄ cell a 2×2×2 one moved a level and two barriers by under 0.01 eV (about 1% of a barrier).", "barrier_eV": 0.28}], "zero-point_change_eV": 0.0, "rates": {"100 °C": {"prefactor_THz": 2.2, "log10_of_the_rate_per_second": {"r²SCAN": 8.6, "HSE06": 8.6, "DD-PBE0": 8.6, "HISS": 8.4, "HSE06, relaxed": 8.4}, "range_in_decades": 0.2}, "250 °C": {"prefactor_THz": 2.4, "log10_of_the_rate_per_second": {"r²SCAN": 9.7, "HSE06": 9.7, "DD-PBE0": 9.7, "HISS": 9.6, "HSE06, relaxed": 9.6}, "range_in_decades": 0.1}, "400 °C": {"prefactor_THz": 2.4, "log10_of_the_rate_per_second": {"r²SCAN": 10.3, "HSE06": 10.3, "DD-PBE0": 10.3, "HISS": 10.2, "HSE06, relaxed": 10.2}, "range_in_decades": 0.1}}}, {"hop": "the vacancy moves", "saddles_on_the_way": 3, "at_the_highest": "a rearrangement on the way", "film's_change": {"furthest_move": "O by 1.62 Å", "move_over_0.5_Å": "3 O and 1 Ga", "bonds_broken": "3 Ga–O", "bonds_made": "2 In–O and 4 Ga–O"}, "saddle": {"its_unstable_mode_moves_most": "O", "moving_O's_metals": "Ga at 1.71 Å (3 O), Ga at 1.78 Å (4 O)", "atoms_within_3.5_Å_of_the_moving_O_xyz": "O 0.00 0.00 0.00; Ga 1.30 -0.30 1.07; Ga -1.52 0.51 -0.79; O -1.75 -0.61 -2.22; O -2.87 0.14 0.44; O -1.52 2.37 -0.86; O 2.30 -1.76 0.77; O 1.53 0.14 2.78; In -2.28 -0.92 2.09; Ga -0.20 3.39 -0.02; O -1.31 0.96 3.08; O 0.47 -2.65 -2.23", "imaginary_wavenumber_cm⁻¹": 104}, "end": {"metals_about_the_emptied_site": "Ga3"}, "end_over_the_start_eV": {"r²SCAN": 0.93, "HSE06": 1.01, "DD-PBE0": 1.03, "HISS": 1.13, "HSE06, relaxed": 1.01}, "barrier_eV": {"r²SCAN": 1.21, "HSE06": 1.3, "DD-PBE0": 1.34, "HISS": 1.47, "HSE06, relaxed": 1.31}, "barrier's_range_across_methods": {"eV": 0.26, "percent_of_their_mean": 20}, "zero-point_change_eV": -0.06, "other_saddles_that_slow_it": [{"over_r²SCAN's_highest_eV": {"r²SCAN": -0.06, "HSE06": -0.04, "DD-PBE0": -0.03, "HISS": 0.0}, "imaginary_wavenumber_cm⁻¹": 74, "zero-point_change_eV": -0.06, "prefactor_THz": {"100 °C": 140.0, "250 °C": 120.0, "400 °C": 110.0}}, {"over_r²SCAN's_highest_eV": {"r²SCAN": -0.11, "HSE06": -0.09, "DD-PBE0": -0.08, "HISS": -0.08}, "imaginary_wavenumber_cm⁻¹": 195, "zero-point_change_eV": -0.04, "prefactor_THz": {"100 °C": 17.0, "250 °C": 15.0, "400 °C": 14.0}}], "rates": {"100 °C": {"prefactor_THz": 130.0, "log10_of_the_rate_per_second": {"r²SCAN": -2.3, "HSE06": -3.7, "DD-PBE0": -4.3, "HISS": -6.1, "HSE06, relaxed": -3.8}, "range_in_decades": 3.7}, "250 °C": {"prefactor_THz": 110.0, "log10_of_the_rate_per_second": {"r²SCAN": 2.1, "HSE06": 1.1, "DD-PBE0": 0.7, "HISS": -0.6, "HSE06, relaxed": 1.1}, "range_in_decades": 2.7}, "400 °C": {"prefactor_THz": 110.0, "log10_of_the_rate_per_second": {"r²SCAN": 4.6, "HSE06": 3.8, "DD-PBE0": 3.4, "HISS": 2.5, "HSE06, relaxed": 3.8}, "range_in_decades": 2.1}}, "notes": ["Its rates count the other saddles given too, while the barrier and the prefactor beside them are those of r²SCAN's highest alone. A height over it is from single points at both saddles, as the search left them, with spin tested only at a narrow gap. Relaxed HSE06 takes HSE06's."]}, {"hop": "the vacancy moves", "saddles_on_the_way": 2, "film's_change": {"furthest_move": "O by 1.95 Å", "move_over_0.5_Å": "5 O and 1 Ga", "bonds_broken": "2 Ga–O", "bonds_made": "5 Ga–O"}, "saddle": {"its_unstable_mode_moves_most": "O", "moving_O's_metals": "Ga at 1.76 Å (4 O), In at 1.95 Å (4 O)", "atoms_within_3.5_Å_of_the_moving_O_xyz": "O 0.00 0.00 0.00; Ga 0.75 0.65 -1.46; In -0.83 -1.04 1.43; O 2.63 0.57 -1.12; O 0.39 -0.47 -2.86; O 0.58 2.52 -1.42; O 0.76 1.42 2.66; Ga 3.18 -0.10 0.44; Ga -1.14 -1.58 -2.56; O -2.27 -0.06 -2.39; Ga -2.95 1.62 0.22; O -3.36 -0.18 0.32; O -1.61 -0.03 2.97; O -0.16 -2.97 -1.67; O 0.58 -2.12 2.62; O -1.53 -3.01 0.93", "imaginary_wavenumber_cm⁻¹": 136}, "end": {"metals_about_the_emptied_site": "InGa2"}, "end_over_the_start_eV": {"r²SCAN": 0.43, "HSE06": 0.54, "DD-PBE0": 0.59, "HISS": 0.77, "HSE06, relaxed": 0.52}, "barrier_eV": {"r²SCAN": 1.31, "HSE06": 1.39, "DD-PBE0": 1.42, "HISS": 1.54, "HSE06, relaxed": 1.39}, "barrier's_range_across_methods": {"eV": 0.23, "percent_of_their_mean": 17}, "zero-point_change_eV": -0.04, "other_saddles_that_slow_it": [{"over_r²SCAN's_highest_eV": {"r²SCAN": -0.21, "HSE06": -0.17, "DD-PBE0": -0.16, "HISS": -0.16}, "imaginary_wavenumber_cm⁻¹": 195, "zero-point_change_eV": -0.04, "prefactor_THz": {"100 °C": 17.0, "250 °C": 15.0, "400 °C": 14.0}}], "rates": {"100 °C": {"prefactor_THz": 120.0, "log10_of_the_rate_per_second": {"r²SCAN": -3.6, "HSE06": -4.7, "DD-PBE0": -5.1, "HISS": -6.8, "HSE06, relaxed": -4.7}, "range_in_decades": 3.2}, "250 °C": {"prefactor_THz": 110.0, "log10_of_the_rate_per_second": {"r²SCAN": 1.4, "HSE06": 0.6, "DD-PBE0": 0.3, "HISS": -0.9, "HSE06, relaxed": 0.6}, "range_in_decades": 2.3}, "400 °C": {"prefactor_THz": 110.0, "log10_of_the_rate_per_second": {"r²SCAN": 4.2, "HSE06": 3.5, "DD-PBE0": 3.2, "HISS": 2.3, "HSE06, relaxed": 3.5}, "range_in_decades": 1.9}}, "notes": ["Its rates count the other saddle given too, while the barrier and the prefactor beside them are those of r²SCAN's highest alone. A height over it is from single points at both saddles, as the search left them, with spin tested only at a narrow gap. Relaxed HSE06 takes HSE06's."]}]}, {"charge": "0", "start": {"vacant_O_site_in_the_perfect_film": {"its_metals_(and_how_many_O_each_has)": "Ga at 1.82 Å (4 O), Ga at 1.94 Å (5 O), In at 2.08 Å (6 O)", "Bader_charge_e": -1.31, "electron's_potential_energy_over_the_mean_at_O_eV": 0.19}, "trapped_electrons": {"of_the_highest_filled_level": "Ga with 3 O has 25% (and gains 0.69 e), In with 4 O has 16% (and gains 0.47 e)", "closest_of_those_metals": "Ga–In at 2.66 Å, against 3.54 in the perfect film"}}, "search": "14 relaxations at neighbouring places, 14 NEBs and 12 saddles", "ionising": "It can give electrons to the conduction band. In r²SCAN the lowest such way found has its top 1.64 eV over the start. That is only an upper bound, and has no rate, since the band lies well over its true edge at this k-point. That way is lower than any hop that was found at this charge, so in r²SCAN it would probably ionise first.", "hops": [{"hop": "the vacancy moves", "saddles_on_the_way": 1, "film's_change": {"furthest_move": "O by 2.19 Å", "move_over_0.5_Å": "2 O and 1 In", "bonds_broken": "3 Ga–O", "bonds_made": "1 Ga–O"}, "saddle": {"its_unstable_mode_moves_most": "O", "moving_O's_metals": "In at 2.07 Å (5 O), Ga at 2.19 Å (4 O), In at 2.26 Å (5 O)", "atoms_within_3.5_Å_of_the_moving_O_xyz": "O 0.00 0.00 0.00; In -1.69 1.02 -0.62; Ga 1.28 1.22 -1.30; In -0.70 -2.07 -0.58; O 2.47 -1.12 0.58; In 0.80 1.94 1.85; O 0.88 -1.98 -1.98; Ga -1.29 -0.64 2.60; O 2.10 2.12 0.12; O -2.62 -1.07 -1.01; Ga 2.47 -1.49 -1.24; O -0.64 3.05 0.50; O -0.82 1.18 2.89; O 2.84 0.24 -1.71; Ga 1.87 -1.96 2.08; O -2.87 1.63 0.93; O -2.43 -1.90 1.53", "imaginary_wavenumber_cm⁻¹": 257}, "end": {"trapped_electrons": {"of_the_highest_filled_level": "Ga with 3 O has 24% (and gains 0.73 e), In with 5 O has 13% (and gains 0.41 e)", "closest_of_those_metals": "Ga–In at 2.85 Å, against 3.40 in the perfect film"}, "metals_about_the_emptied_site": "In2Ga"}, "end_over_the_start_eV": {"r²SCAN": 1.14, "HSE06": 1.18, "DD-PBE0": 1.21, "HISS": 1.3, "HSE06, relaxed": 1.18}, "barrier_eV": {"r²SCAN": 2.01, "HSE06": 2.38, "DD-PBE0": 2.66, "HISS": 3.14, "HSE06, relaxed": 2.39}, "barrier's_range_across_methods": {"eV": 1.13, "percent_of_their_mean": 45}, "repeats": [{"method": "Exact exchange with RPA correlation in our DFT code, on r²SCAN's orbitals, with a screening cutoff of 200 eV and at the same k-point and structures. The program warns of so coarse a mesh, but in one InGaZnO₄ cell a 2×2×2 one moved a level and two barriers by under 0.01 eV (about 1% of a barrier).", "barrier_eV": 2.58}], "zero-point_change_eV": -0.15, "rates": {"100 °C": {"prefactor_THz": 23000.0, "log10_of_the_rate_per_second": {"HSE06": -15.8, "DD-PBE0": -19.6, "HISS": -26.0, "HSE06, relaxed": -15.9}, "range_in_decades": 10.2}, "250 °C": {"prefactor_THz": 12000.0, "log10_of_the_rate_per_second": {"HSE06": -6.9, "DD-PBE0": -9.5, "HISS": -14.1, "HSE06, relaxed": -6.9}, "range_in_decades": 7.3}, "400 °C": {"prefactor_THz": 9400.0, "log10_of_the_rate_per_second": {"HSE06": -1.9, "DD-PBE0": -3.9, "HISS": -7.5, "HSE06, relaxed": -1.9}, "range_in_decades": 5.7}}, "notes": ["At the saddle, in r²SCAN, the highest filled level lies over the conduction edge or within 0.3 eV of it, so in a larger cell the band may take its electrons.", "Its prefactor is unusually large, as the modes are much softer at the saddle. The harmonic rate may be too high."]}, {"hop": "the vacancy moves", "saddles_on_the_way": 1, "film's_change": {"furthest_move": "O by 2.82 Å", "move_over_0.5_Å": "1 O and 1 In", "bonds_broken": "1 In–O and 2 Ga–O", "bonds_made": "2 In–O and 2 Ga–O"}, "saddle": {"its_unstable_mode_moves_most": "O", "moving_O's_metals": "Ga at 1.97 Å (4 O), Ga at 2.02 Å (4 O), Ga at 2.04 Å (4 O), In at 2.44 Å (5 O)", "atoms_within_3.5_Å_of_the_moving_O_xyz": "O 0.00 0.00 0.00; Ga -0.23 -0.94 -1.72; Ga 0.98 1.74 0.27; Ga 1.70 -0.91 0.65; In -1.23 -1.62 1.34; O 2.54 0.73 0.21; O -1.06 0.20 2.60; In -2.09 1.47 1.32; O -2.04 -0.69 -1.93; O 0.73 0.02 -2.96; O 1.81 -0.49 2.45; O 0.62 2.82 -1.20; O -3.15 -0.56 0.80; O 1.40 2.47 1.90", "imaginary_wavenumber_cm⁻¹": 230}, "end": {"trapped_electrons": {"of_the_highest_filled_level": "Ga with 3 O has 15% (and gains 0.66 e), Ga with 3 O has 14% (and gains 0.57 e)", "closest_of_those_metals": "Ga–Ga at 2.57 Å, against 3.19 in the perfect film"}, "metals_about_the_emptied_site": "InGa2"}, "end_over_the_start_eV": {"r²SCAN": 0.65, "HSE06": 0.78, "DD-PBE0": 0.83, "HISS": 0.91, "HSE06, relaxed": 0.78}, "barrier_eV": {"r²SCAN": 2.09, "HSE06": 2.38, "DD-PBE0": 2.57, "HISS": 2.95, "HSE06, relaxed": 2.37}, "barrier's_range_across_methods": {"eV": 0.87, "percent_of_their_mean": 35}, "zero-point_change_eV": -0.11, "rates": {"100 °C": {"prefactor_THz": 2400.0, "log10_of_the_rate_per_second": {"r²SCAN": -12.8, "HSE06": -16.7, "DD-PBE0": -19.4, "HISS": -24.5, "HSE06, relaxed": -16.6}, "range_in_decades": 11.7}, "250 °C": {"prefactor_THz": 1500.0, "log10_of_the_rate_per_second": {"r²SCAN": -4.9, "HSE06": -7.7, "DD-PBE0": -9.6, "HISS": -13.3, "HSE06, relaxed": -7.7}, "range_in_decades": 8.3}, "400 °C": {"prefactor_THz": 1200.0, "log10_of_the_rate_per_second": {"r²SCAN": -0.5, "HSE06": -2.7, "DD-PBE0": -4.2, "HISS": -7.0, "HSE06, relaxed": -2.7}, "range_in_decades": 6.5}}, "notes": ["Its prefactor is unusually large, as the modes are much softer at the saddle. The harmonic rate may be too high."]}]}], "note_on_the_runs": "A run of rough relaxations has up to four, with the time of all and the steps of the longest.", "run_times": ["rough r²SCAN relaxations of a search, in our DFT code, 8 runs (179 atoms): 79 to 359 s each on 8 vCPUs (AMD EPYC).", "rough r²SCAN bands, with their saddles and descents, in our DFT code, 53 runs (179 atoms): 101 to 3,011 s each on 8 vCPUs (AMD EPYC, Intel Xeon).", "r²SCAN saddle search and single point, in our DFT code, 8 runs (179 atoms): 300 to 1,281 s each on 8 vCPUs (AMD EPYC, Intel Xeon).", "single points in HSE06, DD-PBE0, HISS, with the search for lower states, in our DFT code, 5 runs (179 atoms): 700 to 2,585 s each on 16 vCPUs (AMD EPYC, Intel Xeon).", "HSE06 saddle search and single point, in our DFT code, 3 runs (179 atoms): 1,209 to 1,899 s each on 16 vCPUs (Intel Xeon).", "r²SCAN relaxation and single point, in our DFT code, 5 runs (179 atoms): 224 to 391 s each on 8 vCPUs (AMD EPYC, Intel Xeon).", "single points in HSE06, DD-PBE0, HISS, with the search for lower states, in our DFT code, 5 runs (179 atoms): 38 to 114 s each on one H100.", "HSE06 relaxation and single point, in our DFT code, 3 runs (179 atoms): 21 to 32 s each on one H100.", "the whole cell's rough r²SCAN force constants, by finite differences, in our DFT code, 9 runs (179 atoms): 190 to 246 s each on one H100.", "HSE06 relaxation and single point, in our DFT code, 2 runs (179 atoms): 911 to 921 s each on 16 vCPUs (Intel Xeon).", "single point with r²SCAN, then the RPA, in our DFT code, 4 runs (179 atoms): 93 to 111 s each on one H100.", "HSE06 saddle search and single point, in our DFT code, 2 runs (179 atoms): 34 to 37 s each on one H100.", "single points in r²SCAN, HSE06, DD-PBE0, HISS, with the search for lower states, in our DFT code, 4 runs (179 atoms): 41 to 64 s each on one H100."]}